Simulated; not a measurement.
{"series": "Selective deposition: HfCp₂Me₂ [bis(cyclopentadienyl)dimethylhafnium] on a layer of Hacac [acetylacetone (enol)] on each surface", "what_changes": "the surface", "about": "These values are gathered from the members' own records, and the series may have further members that aren't given here. A pair of members is compared in the methods that have both. The methods disagree on it if two put it in opposite orders, each by more than any stated margin, and it's otherwise too close to tell if one is within that margin. Signs are counted likewise. A percentage is null where the mean size is within the margin. Agreement between methods doesn't show that they're right.", "quantities": [{"quantity": "the whole precursor's adsorption energy on the full layer, in eV", "methods_and_checks": ["Plane-wave PAW DFT on slabs in the DFT code. Learned potentials proposed the structures, r²SCAN+rVV10 converged them, and any other method is a single point on those. Energies have no zero-point terms. Each member has the fastest of its searched reactions, by transition-state theory at 250 °C and 10 Pa, so the sort can change along the series. A product can fall back until its by-product leaves, or until a further step uses it up, which is assumed to take a second. An H atom that splits off an arriving molecule on a metal is assumed not to return. The layer is one packing in a small periodic cell, on an ideal slab, and a missing molecule repeats in every cell. A real layer has a range of gaps, and boundaries and dirt, and can spread aside to make room. A co-reactant can also change it, as by hydrolysing a silane's remaining ligands. So these numbers don't say whether a real film grows. No barrier in a layer has been checked against a measurement. Forty cases on layers were searched again, from another seed and with twice the effort. In r²SCAN+rVV10, 76 bound states moved by 0.06 eV on average (5% of the binding), and three were lower by 0.2 to 0.9 eV. 126 reactions' tops moved by 0.15 eV (13% of their mean distance from the gas's level): 12 were lower by 0.2 to 1.3 eV, and 14 higher by 0.2 to 1.0. So the fastest rate at 250 °C moved over a hundredfold on 17 of 75 faces. Both searches share their potentials and their rules for sites, and can miss the same path. These are calculated steps on ideal slabs, and no forecast of whether or where a film grows, even where the methods agree. A rule that we built on such steps called 22 of 50 published cases of selective deposition rightly (44%), where always saying “no selectivity” gets 25."], "members": [{"member": "amorphous HfO₂ with 6.7 OH per nm²", "r²SCAN+rVV10": -0.64, "rev-vdW-DF2": -0.56, "optB88-vdW": -0.85, "HSE06-D3(BJ)": -0.69, "ωB97M-V": -0.76}, {"member": "bare Ru(0001)", "r²SCAN+rVV10": -0.94, "rev-vdW-DF2": -0.81, "optB88-vdW": -1.1}, {"member": "bare W(110)", "r²SCAN+rVV10": -0.68, "rev-vdW-DF2": -0.56, "optB88-vdW": -0.8}]}, {"quantity": "the energy of the fastest reaction's top on the full layer, from the reactants, in eV", "methods_and_checks": ["Plane-wave PAW DFT on slabs in the DFT code. Learned potentials proposed the structures, r²SCAN+rVV10 converged them, and any other method is a single point on those. Energies have no zero-point terms. Each member has the fastest of its searched reactions, by transition-state theory at 250 °C and 10 Pa, so the sort can change along the series. A product can fall back until its by-product leaves, or until a further step uses it up, which is assumed to take a second. An H atom that splits off an arriving molecule on a metal is assumed not to return. The layer is one packing in a small periodic cell, on an ideal slab, and a missing molecule repeats in every cell. A real layer has a range of gaps, and boundaries and dirt, and can spread aside to make room. A co-reactant can also change it, as by hydrolysing a silane's remaining ligands. So these numbers don't say whether a real film grows. No barrier in a layer has been checked against a measurement. Forty cases on layers were searched again, from another seed and with twice the effort. In r²SCAN+rVV10, 76 bound states moved by 0.06 eV on average (5% of the binding), and three were lower by 0.2 to 0.9 eV. 126 reactions' tops moved by 0.15 eV (13% of their mean distance from the gas's level): 12 were lower by 0.2 to 1.3 eV, and 14 higher by 0.2 to 1.0. So the fastest rate at 250 °C moved over a hundredfold on 17 of 75 faces. Both searches share their potentials and their rules for sites, and can miss the same path. These are calculated steps on ideal slabs, and no forecast of whether or where a film grows, even where the methods agree. A rule that we built on such steps called 22 of 50 published cases of selective deposition rightly (44%), where always saying “no selectivity” gets 25."], "members": [{"member": "amorphous HfO₂ with 6.7 OH per nm²", "note": "[C₅H₇O₂]* + HfCp₂Me₂ → Me* + [C₅H₇O₂]Hf(C₅H₅)₂Me*, where the inhibitor's group is in square brackets. Its product has no bond to the surface, and may desorb. Somewhere on its path other bonds changed too, or an inhibitor was pushed up.", "rev-vdW-DF2": 1.27, "optB88-vdW": 0.91, "HSE06-D3(BJ)": 1.15, "ωB97M-V": 1.01}, {"member": "bare Ru(0001)", "note": "[C₅H₇O₂]* + HfCp₂Me₂ → Me* + [C₅H₇O₂]Hf(C₅H₅)₂Me*, where the inhibitor's group is in square brackets. Somewhere on its path other bonds changed too, or an inhibitor was pushed up.", "r²SCAN+rVV10": 0.05, "rev-vdW-DF2": 0.2, "optB88-vdW": -0.08}, {"member": "bare W(110)", "note": "[C₅H₇O₂]* + HfCp₂Me₂ → Me* + [C₅H₇O₂]Hf(C₅H₅)₂Me*, where the inhibitor's group is in square brackets.", "r²SCAN+rVV10": 1.77, "rev-vdW-DF2": 1.84, "optB88-vdW": 1.58}]}, {"quantity": "the whole precursor's adsorption energy on the layer with one molecule missing, in eV", "methods_and_checks": ["Plane-wave PAW DFT on slabs in the DFT code. Learned potentials proposed the structures, r²SCAN+rVV10 converged them, and any other method is a single point on those. Energies have no zero-point terms. Each member has the fastest of its searched reactions, by transition-state theory at 250 °C and 10 Pa, so the sort can change along the series. A product can fall back until its by-product leaves, or until a further step uses it up, which is assumed to take a second. An H atom that splits off an arriving molecule on a metal is assumed not to return. The layer is one packing in a small periodic cell, on an ideal slab, and a missing molecule repeats in every cell. A real layer has a range of gaps, and boundaries and dirt, and can spread aside to make room. A co-reactant can also change it, as by hydrolysing a silane's remaining ligands. So these numbers don't say whether a real film grows. No barrier in a layer has been checked against a measurement. Forty cases on layers were searched again, from another seed and with twice the effort. In r²SCAN+rVV10, 76 bound states moved by 0.06 eV on average (5% of the binding), and three were lower by 0.2 to 0.9 eV. 126 reactions' tops moved by 0.15 eV (13% of their mean distance from the gas's level): 12 were lower by 0.2 to 1.3 eV, and 14 higher by 0.2 to 1.0. So the fastest rate at 250 °C moved over a hundredfold on 17 of 75 faces. Both searches share their potentials and their rules for sites, and can miss the same path. These are calculated steps on ideal slabs, and no forecast of whether or where a film grows, even where the methods agree. A rule that we built on such steps called 22 of 50 published cases of selective deposition rightly (44%), where always saying “no selectivity” gets 25."], "members": [{"member": "amorphous HfO₂ with 6.7 OH per nm²", "r²SCAN+rVV10": -0.62, "rev-vdW-DF2": -0.54, "optB88-vdW": -0.8, "HSE06-D3(BJ)": -0.69, "ωB97M-V": -0.72}, {"member": "bare Ru(0001)", "r²SCAN+rVV10": -1.15, "rev-vdW-DF2": -0.92, "optB88-vdW": -1.12}, {"member": "bare W(110)", "r²SCAN+rVV10": -1.9, "rev-vdW-DF2": -1.59, "optB88-vdW": -1.56}]}, {"quantity": "the energy of the fastest reaction's top on the layer with one molecule missing, from the reactants, in eV", "methods_and_checks": ["Plane-wave PAW DFT on slabs in the DFT code. Learned potentials proposed the structures, r²SCAN+rVV10 converged them, and any other method is a single point on those. Energies have no zero-point terms. Each member has the fastest of its searched reactions, by transition-state theory at 250 °C and 10 Pa, so the sort can change along the series. A product can fall back until its by-product leaves, or until a further step uses it up, which is assumed to take a second. An H atom that splits off an arriving molecule on a metal is assumed not to return. The layer is one packing in a small periodic cell, on an ideal slab, and a missing molecule repeats in every cell. A real layer has a range of gaps, and boundaries and dirt, and can spread aside to make room. A co-reactant can also change it, as by hydrolysing a silane's remaining ligands. So these numbers don't say whether a real film grows. No barrier in a layer has been checked against a measurement. Forty cases on layers were searched again, from another seed and with twice the effort. In r²SCAN+rVV10, 76 bound states moved by 0.06 eV on average (5% of the binding), and three were lower by 0.2 to 0.9 eV. 126 reactions' tops moved by 0.15 eV (13% of their mean distance from the gas's level): 12 were lower by 0.2 to 1.3 eV, and 14 higher by 0.2 to 1.0. So the fastest rate at 250 °C moved over a hundredfold on 17 of 75 faces. Both searches share their potentials and their rules for sites, and can miss the same path. These are calculated steps on ideal slabs, and no forecast of whether or where a film grows, even where the methods agree. A rule that we built on such steps called 22 of 50 published cases of selective deposition rightly (44%), where always saying “no selectivity” gets 25."], "members": [{"member": "amorphous HfO₂ with 6.7 OH per nm²", "note": "[C₅H₇O₂]* + HfCp₂Me₂ → Me* + [C₅H₇O₂]Hf(C₅H₅)₂Me*, where the inhibitor's group is in square brackets. Its product has no bond to the surface, and may desorb. Somewhere on its path other bonds changed too, or an inhibitor was pushed up.", "r²SCAN+rVV10": 0.83, "rev-vdW-DF2": 0.97, "optB88-vdW": 0.62, "HSE06-D3(BJ)": 0.79, "ωB97M-V": 0.7}, {"member": "bare Ru(0001)", "note": "HfCp₂Me₂ → C₁₂H₁₅Hf* + H*, by C–H scission.", "r²SCAN+rVV10": -0.42, "rev-vdW-DF2": -0.06, "optB88-vdW": -0.11}, {"member": "bare W(110)", "note": "HfCp₂Me₂ → Hf(C₅H₅)₂Me* + Me*. It rises to its products."}]}]}